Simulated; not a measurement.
{"formula": "La3Pt8Sn3", "space_group": "C2/m", "property": "orbital make-up of the electronic states", "method": {"name": "r²SCAN, with Löwdin's projections of the states", "program": "our DFT code", "known_error": "In our tests on 61 crystals, our DFT code and VASP agreed within 0.05 eV on a centre and 1 point on a share nine times in ten, but another choice of orbitals often changes a share by 10 to 60% of itself, and typically moves a centre by 0.1 eV, or by 0.3 for an early metal's d and 0.7 for a metal's p."}, "notes": ["Our DFT code projects the states on free atoms' orbitals, made orthogonal by Löwdin's method, and our own script averages over energy, so counts and shares are approximate.", "A shell's centre is the mean energy of the middle 80% of its filled states, over all its element's atoms, and its marks are the means around their 10% and 90% points. Its count includes its share of the bonds, so a formally empty shell has one too.", "Energies are from the Fermi level, and states are counted down to −12 eV, or −17 for La 5d, Sn 5s and Sn 5p. A shell may have gaps between its marks, so its centre is a mean and needn't be a level. Weight in a distant band can pull a mark far out, and the centre too.", "Densities of states are of both spins, and are converged to about 5%, except beside narrow peaks and in dips. Those at the Fermi level are averaged over about 0.1 eV, so beside a steep edge they take in its tail.", "The rest of the states lies in shells that aren't named, such as most elements' outer s, or in no orbital, as between the atoms. Most metals' empty p shells aren't projected on, so their neighbours' counts and shares take in part of that weight.", "The d shell of La is wide enough to take in part of the neighbours' states, so its weight in the filled states and at the Fermi level can be too high.", "The f shell of La is empty in the free atom, so its count is mixed in from other states, and its weight in the filled states and at the Fermi level depends much on the projection.", "These states are calculated without spin–orbit coupling, which would split Pt 5d and Sn 5p."], "values": {"filled_shells": {"La 5d": {"electrons_per_atom": 2.0, "centre_eV": -3.08, "lower_mark_eV": -6.3, "upper_mark_eV": -0.5}, "La 4f": {"electrons_per_atom": 0.2, "centre_eV": -2.34, "lower_mark_eV": -4.7, "upper_mark_eV": -0.4}, "Pt 5d": {"electrons_per_atom": 9.0, "centre_eV": -3.36, "lower_mark_eV": -5.2, "upper_mark_eV": -1.6}, "Sn 5s": {"electrons_per_atom": 1.4, "centre_eV": -8.2, "lower_mark_eV": -9.9, "upper_mark_eV": -2.5}, "Sn 5p": {"electrons_per_atom": 2.7, "centre_eV": -3.82, "lower_mark_eV": -6.5, "upper_mark_eV": -0.7}}, "states_at_the_fermi_level_per_eV_per_atom": 0.4, "mean_states_per_eV_per_atom_in_ranges_from_the_fermi_level": {"−1.5 to 0 eV": 0.48, "−0.3 to 0 eV": 0.45, "0 to 0.3 eV": 0.43, "0 to 1.5 eV": 0.48}, "shares_at_the_fermi_level_percent": {"Pt 5d": 32, "La 5d": 22, "Sn 5p": 21, "La 4f": 4, "Sn 5s": 3, "the rest": 18}, "states_at_the_fermi_level_per_eV_per_atom_of_its_element": {"La 5d": 0.41, "La 4f": 0.066, "Pt 5d": 0.23, "Sn 5s": 0.056, "Sn 5p": 0.39}}, "structure": {"cell": {"a": 16.657, "b": 4.428, "c": 9.49, "beta": 121.93}, "sites": [["La", "2a", 0, 0, 0], ["La", "4i", 0.2968, 0, 0.3534], ["Pt", "4i", 0.1103, 0, 0.371], ["Pt", "4i", 0.129, 0, 0.8278], ["Pt", "4i", 0.3553, 0, 0.7512], ["Pt", "4i", 0.4971, 0, 0.3071], ["Sn", "2c", 0, 0, 0.5], ["Sn", "4i", 0.3218, 0, 0.9907]], "relaxed_in": "r²SCAN", "starting_structure": "a guess, made by putting other elements into another crystal's structure, and relaxing or resizing it with learned potentials"}, "ground_state": {"method": "r²SCAN", "program": "our DFT code", "energy_above_hull_meV_per_atom": 0, "magnetic_order": "none"}, "notes_on_the_results": {"notes": ["Within 1.5 eV of the Fermi level the density of states, per eV and atom and averaged over about 0.1 eV, is highest (0.79) at the lower end of that range. Within 1.5 eV of the Fermi level it is lowest (0.35) at −0.60 eV."]}, "run_times": {"this_property": ["Our DFT code, r²SCAN single point with density of states (14 atoms, 9×9×9 k-mesh, 16×16×16 k-mesh for the density of states): 3.9 min on 16 vCPUs (AMD EPYC)."]}}